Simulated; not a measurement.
{"formula": "EuAt2", "space_group": "P-3m1", "property": "relaxed structure and formation energy", "method": {"name": "r²SCAN+rVV10", "program": "our DFT code", "known_error": "On layered crystals in our tests, it missed measured formation enthalpies by 0.08 eV per atom and volumes by 1.9% on average."}, "notes": ["DFT took every step of the relaxation. No distortion of lower symmetry was looked for, except any that an order of spins or orbitals brings, so the crystal may be unstable against one.", "The values with spin–orbit coupling rest on a further run, with no atom moved and the spins started along c. All the others leave it out. In our tests on six compounds, our DFT code and VASP differed by 0.01 eV per atom on average in the coupling's effect on the formation energy.", "The hull is built from a list of measured and predicted phases of these elements, in the same method. Most of those were relaxed by a learned potential and then loosely by DFT, which in a few left the potential's cell as it was.", "Nearly all the compounds of At from which the hull is built are copies of like elements' compounds, so a missing competing phase is likelier than usual.", "r²SCAN puts Eu's filled 4f levels too high, which narrows the gap of a compound of divalent Eu or closes it, and its volume can be 5% too small. Spin–orbit coupling, left out unless a result names it, is strong in At. In our r²SCAN tests it raised four astatides' formation energies by 0.2 eV per At atom, lowered KAtF₄'s by as much, and narrowed the astatides' gaps by up to 0.9 eV.", "Astatine has no stable isotope, so this crystal is radioactive.", "Its gap is called direct or indirect in the zone of the magnetic cell, which is twice as large as the crystal's primitive cell and folds its bands.", "With spin–orbit coupling a gap in r²SCAN+rVV10 is usually too narrow, so it needn't be nearer the real one than the gap without.", "r²SCAN+rVV10 can choose the wrong magnetic order, or give one to a crystal that really has none."], "caution": "Some of these results are doubtful; see the notes after them.", "structure": {"cell": {"a": 4.7, "c": 7.25}, "sites": [["Eu", "1a", 0, 0, 0], ["At", "2d", "1/3", "2/3", 0.2664]], "relaxed_in": "r²SCAN+rVV10", "before_relaxation": {"source": "a guess, made by putting other elements into another crystal's structure, with its cell estimated from like compounds, by learned potentials and a fit to DFT's volumes", "space_group": "P-3m1", "cell": {"a": 4.981, "c": 6.79}, "sites": [["Eu", "1a", 0, 0, 0], ["At", "2d", "1/3", "2/3", 0.2368]]}}, "values": {"formation_energy_eV_per_atom": -1.585, "energy_above_hull_meV_per_atom": 0, "band_gap_eV": 1.03, "gap_is_direct": false, "least_direct_gap_eV": 1.08, "density_g_per_cm3": 6.85, "volume_Å3_per_atom": 46.23, "magnetic_order": "antiferromagnetic", "kind_of_order_is_decided_in_this_method": false, "net_moment_μB_per_formula_unit": 0.0, "formation_energy_with_spin_orbit_eV_per_atom": -1.438, "band_gap_with_spin_orbit_eV": 0.78, "dimensions_of_bonding": 2, "is_polar": false, "nearest_neighbours_Å": {"Eu–At": 3.33}, "neighbours": {"Eu": "6 At at 3.33 Å [EuAt₆ octahedron]", "At": "3 Eu at 3.33 Å"}, "lowest_mixture_of_other_formulas": [{"formula": "Eu2At5", "space_group": "P2_1/m", "share_of_atoms": 0.518, "formation_energy_eV_per_atom": -1.381, "structure_is_by_analogy": true}, {"formula": "Eu5At8", "space_group": "C2/m", "share_of_atoms": 0.481, "formation_energy_eV_per_atom": -1.374, "structure_is_by_analogy": true}], "energy_above_that_mixture_meV_per_atom": -208}, "notes_on_the_results": {"notes": ["The strongest bonds, judged by their lengths, form layers, and the shortest contact between those is At–At at 4.34 Å.", "The formation energy is relative to distorted bcc Eu (antiferromagnetic in r²SCAN+rVV10) and solid At₂ (a calculated form, as the solid has never been made).", "Another structure of this formula, one built by analogy with a form of PrI₂, in space group Fd-3m, lies 6 meV per atom above the crystal.", "Not all of this formula's structures in our list were calculated, and another may lie nearer to the crystal in energy than the one that is 6 meV per atom higher.", "The relaxed crystal is itself among the listed phases, one built by analogy with a form of CaI₂.", "The magnetic order is undecided, since the lowest states are too close to rank with confidence.", "The gap depends on the order: in r²SCAN+rVV10 and on the same k-points, another state, with a net moment of 7.0 μB per formula unit, has a gap that is 0.08 eV narrower.", "Spin–orbit coupling changes the gap by at most a third, and on average narrows the direct gaps by under a third of the least one, so the bands are taken not to be inverted by it.", "At its size, the gap in r²SCAN+rVV10 is typically 20 to 40% too narrow, by our tests, and can be under half the real one."]}, "run_times": {"relaxation_and_ground_state": ["Our DFT code, r²SCAN+rVV10 single point, 7 runs (spin-polarised): from 21 s (3 atoms, 108 k-points, light settings) to 58 s (3 atoms, 384 k-points) on 4 vCPUs (Intel Xeon), summing to 4.6 min.", "Our DFT code, r²SCAN+rVV10 single point (12 atoms, 36 k-points, spin-polarised, light settings): 27 s on 16 vCPUs (Intel Xeon).", "Our DFT code, r²SCAN+rVV10 relaxation, unconverged (3 atoms, 144 k-points, spin-polarised, 31 steps): 8.6 min on 4 vCPUs (Intel Xeon).", "Our DFT code, r²SCAN+rVV10 relaxation (3 atoms, 144 k-points, spin-polarised, 2 steps): 46 s on 4 vCPUs (Intel Xeon).", "Our DFT code, r²SCAN+rVV10 relaxation, 3 runs (spin-polarised): from 28 s (3 atoms, 320 k-points, 5 steps) to 80 s (6 atoms, 192 k-points, 6 steps) on 16 vCPUs (Intel Xeon), summing to 2.6 min.", "Our DFT code, r²SCAN+rVV10 single point with band energies, 2 runs (6 atoms, 192 k-points, spin-polarised): 30 s (bands at 50 k-points) and 31 s (bands at 34 k-points) on 16 vCPUs (Intel Xeon).", "Our DFT code, r²SCAN+rVV10 single point with band energies (6 atoms, 36 k-points, bands at 8 k-points, spin-polarised): 40 s on 4 vCPUs (Intel Xeon).", "Our DFT code, r²SCAN+rVV10+SOC single point with band energies, 2 runs (6 atoms, 36 k-points): 33 s (bands at 8 k-points) and 4.8 min (with a search for the band edges over many further k-points) on 16 vCPUs.", "Together these used 3.5 vCPU-hours."]}}